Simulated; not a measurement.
{"formula": "YCu2Ga5", "space_group": "Immm", "property": "plasma frequency and Fermi velocity", "method": {"name": "r²SCAN", "program": "The DFT code and BoltzTraP2 26.3.1", "known_error": "In our tests on 28 metals, its plasma frequencies missed the measured ones by 13% in the median and were mostly too high, most of all in the magnets Fe and FeSn, at 1.7 and 2.6 times the measured."}, "notes": ["BoltzTraP2 interpolated the bands from 1926 irreducible k-points. The sums over the Fermi surface are at 300 K, without spin–orbit coupling. The plasma frequency is Drude's, unscreened. All electrons are taken to have one mean free path λ, which isn't calculated. Correlations that make electrons heavier are left out."], "structure": {"cell": {"a": 3.931, "b": 7.014, "c": 9.65}, "sites": [["Y", "2a", 0, 0, 0], ["Cu", "4j", 0.5, 0, 0.249], ["Ga", "2d", 0.5, 0, 0.5], ["Ga", "8l", 0, 0.191, 0.3532]], "relaxed_in": "r²SCAN", "starting_structure": "a guess, made by putting other elements into a known structure and scaling its cell"}, "values": {"plasma_frequency_eV": 5.25, "rms_fermi_velocity_1e5_m_per_s": 8.66, "resistivity_times_mean_free_path_1e-16_ohm_m2": 16.2, "lowest_plasma_frequency_eV": 4.4, "highest_plasma_frequency_eV": 6.02, "resistivity_times_mean_free_path_along_best_axis_1e-16_ohm_m2": 12.8, "resistivity_times_mean_free_path_along_worst_axis_1e-16_ohm_m2": 22.0}, "ground_state": {"method": "r²SCAN", "program": "dft", "energy_above_hull_meV_per_atom": 73, "magnetic_order": "none"}, "notes_on_the_results": {"notes": ["The plasma frequency is 6.02 eV along a, 5.21 along c and 4.40 along b, with a root mean square of 5.25. On their own k-mesh, these sums have 0.23 states per eV and atom at the Fermi level.", "The resistivity times λ is 12.8 × 10⁻¹⁶ Ω m² along a, 16.2 along c and 22.0 along b, with a harmonic mean of 16.2."]}, "run_times": {"this_property": ["r²SCAN single point with band energies (8 atoms, 320 k-points, bands at 98 k-points): 21 s on 4 vCPUs (AMD EPYC).", "r²SCAN single point with band energies, 6 runs (8 atoms, 320 k-points): from 11 s (bands at 268 k-points) to 30 s (bands at 1,926 k-points) on 16 vCPUs (AMD EPYC), summing to 99 s.", "BoltzTraP2, band interpolation and Boltzmann transport, 4 runs (8 atoms, 5 bands): from 8 s (98 irreducible k-points) to 24 s (1,926 irreducible k-points) on 4 vCPUs (Intel Xeon), summing to 49 s.", "Together these used 31 vCPU-minutes."]}}